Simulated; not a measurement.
{"material": "P4₁2₁2 MgAs₄(100) on Pnma MoO₃(100)", "family": "junctions of semiconductors and insulators", "design": {"substrate": "MoO3", "film": "MgAs4", "fit": 1}, "method": "One abrupt interface between two stoichiometric slabs in vacuum, at 0 K, with the film strained to the substrate. Indices are on the axes of each space group's standard setting. Each crystal was relaxed beforehand in r²SCAN+rVV10 in VASP. The learned potential PET-MAD ranked its faces and endings, and with D3 chose the arrangement, and but for magnetic metals and some other magnets set the film's thinning and inner displacements and each slab's far face, which DFT holds as they are. r²SCAN+rVV10 in our DFT code (PAW, 480 eV, dipole correction) relaxed up to 6 Å on each side of the interface, and the same atoms of each slab alone, for up to three pairs of endings. The values are those of the pair with the highest work of separation less the cost of its two cuts, which is the potential's less what the bare slabs gain in DFT. Band edges are those of the unstrained bulk crystals in HSE06, plus any spin–orbit shift from r²SCAN in VASP, lined up by the atoms' potentials in each slab's middle, and followed to the interface along any field there.", "check_against_measurements": {"summary": "The valence offsets were compared with published measurements on 103 pairs, whatever face was measured, and the conduction offsets on 40, many of them derived from measured gaps. They were 0.91 and 0.93 eV off (root mean square). Half of the valence offsets were within 0.38 eV, but 19 missed by over 1 eV, and the worst by 3.9 eV. Sorted afterwards, those with a face that is said to be made neutral by a partly filled plane, or with a warning of a field, did no better than predicting no change, and those with a gap of over 6 eV were about 1.2 eV off. The work and the dipole are unchecked. About a fifth of the library was added after this comparison: most of its magnets, ordered alloys and semimetals, every crystal of over 24 atoms, and those with Pr, Nd or a noble gas.", "properties": {"valence offset": {"bar": "missed, with a mean error in a change of 0.92 eV, against a bar of 0.35 and 1.76 for predicting no change", "least_change_taken_as_resolved": "0.95 eV"}, "conduction offset": {"bar": "missed, with a mean error in a change of 0.70 eV, against a bar of 0.35 and 1.42 for predicting no change", "least_change_taken_as_resolved": "0.95 eV"}}}, "warnings": ["Nothing tests how far the two crystals would react in time, or whether this interface could be grown. Other faces, endings or oxygen contents can give very different values."], "caution": "Some of these results are doubtful; see the notes after them.", "substrate": {"formula": "MoO3", "space_group": "Pnma", "lattice_lengths_A": [13.616, 3.687, 3.901], "face": "(100)", "cells_in_the_ending": 1, "outer_planes_before_relaxing": "O, MoO at 1.8 Å, O at 2.2 Å", "on_the_relaxed_bare_face": "each element's outermost atom lies at a depth of 0.0 Å for O and 1.7 Å for Mo", "hse06_gap_eV": 3.2, "r2scan_rvv10_gap_without_spin_orbit_coupling_eV": 2.25, "spin_orbit_coupling_included": true, "bare_ionisation_energy_eV": 9.53, "bare_electron_affinity_eV": 6.33}, "film": {"formula": "MgAs4", "space_group": "P4_12_12", "lattice_lengths_A": [5.401, 5.401, 15.846], "face": "(100)", "cells_in_the_ending": 1, "outer_planes_before_relaxing": "Mg, As at 1.1 Å, As at 1.5 Å, As at 2.0 Å (the cut goes through a plane of As₂, and leaves it partly filled, with As)", "on_the_relaxed_bare_face": "each element's outermost atom lies at a depth of 0.0 Å for As and 0.1 Å for Mg", "note": "The lattice lengths are the unstrained crystal's, and the bare levels the strained film's.", "hse06_gap_eV": 1.4, "r2scan_rvv10_gap_without_spin_orbit_coupling_eV": 1.08, "spin_orbit_coupling_included": true, "bare_ionisation_energy_eV": 5.16, "bare_electron_affinity_eV": 3.75}, "fit": "1 cell of MgAs₄(100) on 6 of MoO₃(100), with [010] along [011], in 86.3 Å² and 234 atoms; the film is strained by +3.5% and −2.6% in the plane and −0.1% along its normal", "values": {"valence_offset_eV": 2.2, "conduction_offset_eV": 0.4, "work_of_separation_J_per_m2": 0.51, "shortest_distance_across_A": 1.95, "interface_dipole_eV": -2.17, "alignment": "staggered (type II), with the lower conduction edge in MoO₃ and the higher valence edge in MgAs₄"}, "standard_errors": {"valence_offset_eV": 0.05, "conduction_offset_eV": 0.05, "interface_dipole_eV": 0.05}, "definitions": {"valence_offset_eV": "The film's valence edge less the substrate's.", "conduction_offset_eV": "The film's conduction edge less the substrate's.", "work_of_separation_J_per_m2": "The energy to part the interface into two relaxed slabs, with the film still strained.", "shortest_distance_across_A": "The shortest distance between an atom of the substrate and one of the film.", "interface_dipole_eV": "How far joining raises the film's levels against the substrate's, from where a common vacuum level puts them.", "standard_errors": "Rough allowances for tied endings, a field in a slab, charge in r²SCAN's bands or a semimetal's gap on the k-mesh. They aren't statistical, and leave out the method's own error."}, "search": ["the learned potential PET-MAD, with D3's dispersion, relaxed 32 placings of 2 pairs of endings, and has a work of separation of 0.63 J/m² for this one", "MoO₃ ends, before relaxing and in one cell of its face, in O, MoO at 1.8 Å, O at 2.2 Å", "MgAs₄ ends, before relaxing and in one cell of its face, in Mg, As at 1.1 Å, As at 1.5 Å, As at 2.0 Å (the cut goes through a plane of As₂, and leaves it partly filled, with As)", "MgAs₄ is chiral, and the search may have laid it in either hand"], "other_endings": ["in the same DFT with MgAs₄ ending in Mg, As at 0.9 Å, As₂ at 1.5 Å, As at 2.0 Å (the cut goes through a plane of As₃, and leaves it partly filled, with As), which ranks 0.10 J/m² behind: valence offset +2.52 eV, conduction offset +0.72 eV, dipole −2.11 eV and work of separation 0.45 J/m², with a bare ionisation energy of 4.90 eV for MgAs₄ and Mg–O nearest across (its joined cell's furthest atom, of As, moved 1.04 Å; less sure, for a field in a slab and states deep in a bare slab's gap)"], "bonding": "shortest distance across 1.95 Å (Mg–O, the film's atom first); contacts within 1.17 times their covalent radii and 0.7 Å of both atoms' shortest: Mg–O 2.3 per nm² at 1.95–1.98 Å", "structure": {"cell_A": [[3.687, 3.901, 0.0], [-11.061, 11.704, 0.0], [0.0, 0.0, 60.48]], "symbols": "O Mo O O O O Mo O O Mo O O O O Mo O O Mo O O O O Mo O O Mo O O O O Mo O O Mo O O O O Mo O O Mo O O O O Mo O O Mo O O O O Mo O O Mo O O O O Mo O O Mo O O O O Mo O O Mo O O O O Mo O O Mo O O O O Mo O O Mo O O O O Mo O O Mo O O O O Mo O O Mo O O O O Mo O O Mo O O O O Mo O O Mo O O O O Mo O O Mo O O O O Mo O O Mo O O O O Mo O Mg As As As As Mg As As As As As As As As Mg Mg As As As As As As As As Mg Mg As As As As As As As As Mg Mg As As As As As As As As Mg Mg As As As As As As As As Mg Mg As As As As As As As As Mg Mg As As As As As As As As Mg Mg As As As As As As As As Mg As As As As Mg", "substrate_atoms": 144, "positions_from_the_learned_potential_A": [[-6.45, 7.92, 6.87], [-6.45, 8.09, 8.52], [-6.46, 9.82, 8.74], [-4.61, 7.79, 9.06], [-6.46, 11.71, 10.9], [-4.61, 9.68, 11.2], [-4.61, 11.41, 11.43], [-4.61, 11.57, 13.09], [-6.45, 9.62, 13.69], [-6.45, 9.45, 15.35], [-6.45, 11.62, 15.58], [-4.61, 9.75, 15.89], [-6.45, 9.75, 17.71], [-4.61, 7.89, 18.01], [-4.61, 10.05, 18.24], [-4.61, 9.89, 19.9], [-6.45, 7.94, 20.5], [-6.43, 8.07, 22.16], [-6.44, 9.8, 22.42], [-4.61, 7.77, 22.73], [-6.47, 11.7, 24.7], [-4.64, 9.64, 24.95], [-4.58, 11.36, 25.17], [-4.54, 11.54, 26.84], [-6.45, 11.82, 6.87], [-6.45, 11.99, 8.52], [-6.46, 13.72, 8.74], [-4.61, 11.69, 9.06], [-10.14, 11.71, 10.9], [-8.3, 9.68, 11.2], [-8.3, 11.41, 11.43], [-8.3, 11.57, 13.09], [-6.45, 13.52, 13.69], [-6.45, 13.36, 15.35], [-10.14, 11.62, 15.58], [-8.3, 9.75, 15.89], [-6.45, 13.66, 17.71], [-4.61, 11.79, 18.01], [-8.3, 10.05, 18.24], [-8.3, 9.89, 19.9], [-6.45, 11.84, 20.5], [-6.41, 11.99, 22.15], [-6.45, 13.72, 22.38], [-4.61, 11.7, 22.75], [-10.13, 11.68, 24.38], [-8.3, 9.69, 24.99], [-8.3, 11.41, 24.97], [-8.64, 11.8, 26.65], [-2.77, 4.01, 6.87], [-2.77, 4.18, 8.52], [-2.77, 5.92, 8.74], [-0.93, 3.89, 9.06], [-2.77, 7.8, 10.9], [-0.93, 5.78, 11.2], [-0.92, 7.51, 11.43], [-0.92, 7.67, 13.09], [-2.77, 5.72, 13.69], [-2.77, 5.55, 15.35], [-2.77, 7.72, 15.58], [-0.92, 5.85, 15.89], [-2.77, 5.85, 17.71], [-0.92, 3.98, 18.01], [-0.92, 6.15, 18.24], [-0.92, 5.99, 19.9], [-2.77, 4.04, 20.5], [-2.8, 4.18, 22.15], [-2.77, 5.92, 22.42], [-0.94, 3.89, 22.7], [-2.77, 7.77, 24.68], [-0.92, 5.78, 24.93], [-0.94, 7.51, 25.21], [-0.91, 7.6, 26.89], [-2.77, 7.92, 6.87], [-2.77, 8.09, 8.52], [-2.77, 9.82, 8.74], [-0.93, 7.79, 9.06], [-6.46, 7.8, 10.9], [-4.61, 5.78, 11.2], [-4.61, 7.51, 11.43], [-4.61, 7.67, 13.09], [-2.77, 9.62, 13.69], [-2.77, 9.45, 15.35], [-6.45, 7.72, 15.58], [-4.61, 5.85, 15.89], [-2.77, 9.75, 17.71], [-0.92, 7.89, 18.01], [-4.61, 6.15, 18.24], [-4.61, 5.99, 19.9], [-2.77, 7.94, 20.5], [-2.77, 8.07, 22.16], [-2.79, 9.8, 22.42], [-0.93, 7.8, 22.74], [-6.46, 7.76, 24.65], [-4.62, 5.74, 25.0], [-4.61, 7.48, 25.2], [-4.63, 7.67, 26.86], [-10.14, 11.82, 6.87], [-10.14, 11.99, 8.52], [0.92, 2.02, 8.74], [-8.3, 11.69, 9.06], [0.92, 3.9, 10.9], [-8.3, 13.58, 11.2], [2.76, 3.61, 11.43], [2.77, 3.77, 13.09], [0.92, 1.82, 13.69], [0.92, 1.65, 15.35], [0.92, 3.82, 15.58], [-8.3, 13.65, 15.89], [0.92, 1.95, 17.71], [-8.3, 11.79, 18.01], [-8.3, 13.95, 18.24], [-8.3, 13.79, 19.9], [-10.14, 11.84, 20.5], [-10.12, 12.01, 22.16], [0.96, 2.04, 22.39], [-8.26, 11.68, 22.78], [0.92, 3.95, 24.57], [-8.33, 13.6, 24.72], [2.75, 3.61, 24.85], [3.03, 3.79, 26.57], [0.92, 4.01, 6.87], [0.92, 4.18, 8.52], [0.92, 5.92, 8.74], [2.76, 3.89, 9.06], [-2.77, 3.9, 10.9], [-0.93, 1.88, 11.2], [-0.92, 3.61, 11.43], [-0.92, 3.77, 13.09], [0.92, 5.72, 13.69], [0.92, 5.55, 15.35], [-2.77, 3.82, 15.58], [-0.92, 1.95, 15.89], [0.92, 5.85, 17.71], [2.77, 3.98, 18.01], [-0.92, 2.25, 18.24], [-0.92, 2.08, 19.9], [0.92, 4.04, 20.5], [0.86, 4.2, 22.15], [0.89, 5.93, 22.4], [2.76, 3.95, 22.74], [-2.77, 3.89, 24.68], [-0.88, 1.92, 24.88], [-0.95, 3.64, 25.17], [-0.86, 3.76, 26.85], [-6.1, 10.26, 53.52], [-5.6, 7.71, 53.61], [-8.49, 11.23, 53.06], [-4.04, 11.57, 52.55], [-8.13, 13.42, 52.01], [-4.06, 7.42, 51.5], [-8.1, 9.75, 51.18], [-4.26, 9.95, 50.75], [1.01, 1.78, 50.53], [-1.71, 6.67, 50.4], [-6.56, 13.25, 50.15], [-5.82, 6.36, 49.75], [1.41, 3.98, 49.85], [-2.19, 4.48, 49.39], [-6.31, 10.72, 49.22], [-10.88, 11.6, 48.67], [-2.07, 8.14, 48.5], [-5.92, 8.12, 48.09], [-0.13, 4.29, 48.01], [-8.42, 11.32, 47.68], [-3.63, 4.68, 47.44], [-4.41, 11.56, 47.22], [-0.61, 2.09, 47.1], [-8.04, 13.49, 46.65], [-3.93, 7.3, 46.52], [0.69, 6.34, 45.96], [-8.15, 9.75, 45.85], [-4.3, 9.88, 45.46], [0.98, 1.94, 45.27], [-1.79, 6.65, 45.0], [-6.58, 13.27, 44.74], [-5.81, 6.4, 44.53], [1.45, 4.17, 44.41], [-2.17, 4.47, 43.96], [-6.29, 10.66, 43.83], [-10.91, 11.62, 43.26], [-2.06, 8.21, 43.15], [-5.92, 8.08, 42.77], [-0.14, 4.31, 42.57], [-8.43, 11.31, 42.3], [-3.63, 4.68, 42.04], [-4.41, 11.56, 41.83], [-0.61, 2.09, 41.71], [-8.04, 13.49, 41.26], [-3.93, 7.3, 41.13], [0.69, 6.34, 40.57], [-8.15, 9.75, 40.46], [-4.3, 9.88, 40.07], [0.98, 1.94, 39.88], [-1.79, 6.65, 39.6], [-6.58, 13.27, 39.35], [-5.81, 6.4, 39.13], [1.45, 4.17, 39.02], [-2.17, 4.47, 38.56], [-6.29, 10.66, 38.44], [-10.91, 11.62, 37.87], [-2.06, 8.21, 37.76], [-5.92, 8.08, 37.37], [-0.14, 4.31, 37.18], [-8.43, 11.31, 36.91], [-3.63, 4.68, 36.65], [-4.41, 11.56, 36.44], [-0.61, 2.09, 36.32], [-8.04, 13.49, 35.86], [-3.93, 7.3, 35.74], [0.69, 6.34, 35.17], [-8.15, 9.75, 35.07], [-4.3, 9.88, 34.67], [0.98, 1.94, 34.48], [-1.83, 6.65, 34.17], [-6.55, 13.26, 33.99], [-5.8, 6.39, 33.76], [1.41, 4.16, 33.53], [-2.37, 4.43, 33.21], [-6.22, 10.73, 33.03], [-10.73, 11.56, 32.58], [-2.21, 8.25, 32.33], [-5.86, 8.06, 32.0], [-0.38, 4.26, 31.86], [-8.26, 11.4, 31.51], [-3.75, 4.8, 31.24], [-4.34, 11.76, 31.23], [-0.26, 1.97, 30.93], [-7.71, 13.61, 30.66], [0.11, 6.33, 30.18], [-7.88, 9.77, 29.71], [1.46, 2.6, 29.3], [-6.37, 13.36, 28.69], [2.02, 5.05, 29.01], [-10.24, 11.95, 27.8]], "relaxed_positions_A": [[-6.45, 7.92, 6.87], [-6.45, 8.09, 8.52], [-6.46, 9.82, 8.74], [-4.61, 7.79, 9.06], [-6.46, 11.71, 10.9], [-4.61, 9.68, 11.2], [-4.61, 11.41, 11.43], [-4.61, 11.57, 13.09], [-6.45, 9.62, 13.69], [-6.45, 9.45, 15.35], [-6.45, 11.62, 15.58], [-4.61, 9.75, 15.89], [-6.45, 9.75, 17.71], [-4.61, 7.89, 18.01], [-4.61, 10.05, 18.24], [-4.61, 9.89, 19.9], [-6.45, 7.94, 20.5], [-6.43, 8.09, 22.16], [-6.43, 9.83, 22.4], [-4.62, 7.78, 22.72], [-6.43, 11.77, 24.57], [-4.65, 9.65, 24.89], [-4.58, 11.4, 25.06], [-4.53, 11.6, 26.73], [-6.45, 11.82, 6.87], [-6.45, 11.99, 8.52], [-6.46, 13.72, 8.74], [-4.61, 11.69, 9.06], [-10.14, 11.71, 10.9], [-8.3, 9.68, 11.2], [-8.3, 11.41, 11.43], [-8.3, 11.57, 13.09], [-6.45, 13.52, 13.69], [-6.45, 13.36, 15.35], [-10.14, 11.62, 15.58], [-8.3, 9.75, 15.89], [-6.45, 13.66, 17.71], [-4.61, 11.79, 18.01], [-8.3, 10.05, 18.24], [-8.3, 9.89, 19.9], [-6.45, 11.84, 20.5], [-6.41, 12.02, 22.15], [-6.41, 13.76, 22.36], [-4.6, 11.73, 22.74], [-10.07, 11.75, 24.38], [-8.24, 9.79, 24.95], [-8.29, 11.52, 24.96], [-8.58, 11.86, 26.65], [-2.77, 4.01, 6.87], [-2.77, 4.18, 8.52], [-2.77, 5.92, 8.74], [-0.93, 3.89, 9.06], [-2.77, 7.8, 10.9], [-0.93, 5.78, 11.2], [-0.92, 7.51, 11.43], [-0.92, 7.67, 13.09], [-2.77, 5.72, 13.69], [-2.77, 5.55, 15.35], [-2.77, 7.72, 15.58], [-0.92, 5.85, 15.89], [-2.77, 5.85, 17.71], [-0.92, 3.98, 18.01], [-0.92, 6.15, 18.24], [-0.92, 5.99, 19.9], [-2.77, 4.04, 20.5], [-2.79, 4.16, 22.16], [-2.79, 5.9, 22.4], [-0.93, 3.93, 22.7], [-2.8, 7.7, 24.58], [-0.97, 5.74, 24.91], [-0.94, 7.55, 25.15], [-0.91, 7.6, 26.82], [-2.77, 7.92, 6.87], [-2.77, 8.09, 8.52], [-2.77, 9.82, 8.74], [-0.93, 7.79, 9.06], [-6.46, 7.8, 10.9], [-4.61, 5.78, 11.2], [-4.61, 7.51, 11.43], [-4.61, 7.67, 13.09], [-2.77, 9.62, 13.69], [-2.77, 9.45, 15.35], [-6.45, 7.72, 15.58], [-4.61, 5.85, 15.89], [-2.77, 9.75, 17.71], [-0.92, 7.89, 18.01], [-4.61, 6.15, 18.24], [-4.61, 5.99, 19.9], [-2.77, 7.94, 20.5], [-2.77, 8.07, 22.16], [-2.79, 9.8, 22.4], [-0.94, 7.8, 22.72], [-6.47, 7.75, 24.53], [-4.66, 5.7, 24.93], [-4.61, 7.49, 25.1], [-4.61, 7.65, 26.76], [-10.14, 11.82, 6.87], [-10.14, 11.99, 8.52], [0.92, 2.02, 8.74], [-8.3, 11.69, 9.06], [0.92, 3.9, 10.9], [-8.3, 13.58, 11.2], [2.76, 3.61, 11.43], [2.77, 3.77, 13.09], [0.92, 1.82, 13.69], [0.92, 1.65, 15.35], [0.92, 3.82, 15.58], [-8.3, 13.65, 15.89], [0.92, 1.95, 17.71], [-8.3, 11.79, 18.01], [-8.3, 13.95, 18.24], [-8.3, 13.79, 19.9], [-10.14, 11.84, 20.5], [-10.12, 12.02, 22.16], [0.97, 2.06, 22.36], [-8.24, 11.75, 22.74], [0.93, 3.93, 24.56], [-8.25, 13.73, 24.76], [2.76, 3.78, 24.9], [3.09, 3.91, 26.61], [0.92, 4.01, 6.87], [0.92, 4.18, 8.52], [0.92, 5.92, 8.74], [2.76, 3.89, 9.06], [-2.77, 3.9, 10.9], [-0.93, 1.88, 11.2], [-0.92, 3.61, 11.43], [-0.92, 3.77, 13.09], [0.92, 5.72, 13.69], [0.92, 5.55, 15.35], [-2.77, 3.82, 15.58], [-0.92, 1.95, 15.89], [0.92, 5.85, 17.71], [2.77, 3.98, 18.01], [-0.92, 2.25, 18.24], [-0.92, 2.08, 19.9], [0.92, 4.04, 20.5], [0.88, 4.19, 22.15], [0.9, 5.93, 22.38], [2.78, 3.99, 22.72], [-2.8, 3.81, 24.59], [-0.88, 1.94, 24.81], [-0.96, 3.75, 25.12], [-0.92, 3.76, 26.8], [-6.17, 10.25, 53.57], [-5.68, 7.7, 53.66], [-8.57, 11.22, 53.11], [-4.12, 11.56, 52.6], [-8.2, 13.4, 52.06], [-4.13, 7.41, 51.55], [-8.18, 9.73, 51.23], [-4.33, 9.94, 50.8], [0.93, 1.77, 50.58], [-1.78, 6.66, 50.45], [-6.63, 13.24, 50.2], [-5.89, 6.35, 49.8], [1.33, 3.96, 49.9], [-2.27, 4.47, 49.44], [-6.39, 10.7, 49.27], [-10.96, 11.59, 48.72], [-2.15, 8.13, 48.56], [-5.99, 8.11, 48.15], [-0.2, 4.28, 48.07], [-8.5, 11.31, 47.73], [-3.71, 4.67, 47.49], [-4.49, 11.55, 47.27], [-0.69, 2.07, 47.15], [-8.12, 13.48, 46.7], [-4.0, 7.29, 46.57], [0.61, 6.32, 46.01], [-8.23, 9.74, 45.9], [-4.38, 9.86, 45.51], [0.91, 1.93, 45.32], [-1.87, 6.64, 45.05], [-6.66, 13.26, 44.79], [-5.88, 6.38, 44.58], [1.38, 4.15, 44.46], [-2.25, 4.45, 44.01], [-6.37, 10.65, 43.88], [-10.98, 11.61, 43.31], [-2.14, 8.2, 43.2], [-5.99, 8.07, 42.82], [-0.21, 4.3, 42.62], [-8.5, 11.3, 42.35], [-3.71, 4.67, 42.09], [-4.49, 11.55, 41.88], [-0.69, 2.07, 41.76], [-8.12, 13.48, 41.31], [-4.0, 7.29, 41.18], [0.61, 6.32, 40.62], [-8.23, 9.74, 40.51], [-4.38, 9.86, 40.12], [0.91, 1.93, 39.93], [-1.87, 6.64, 39.65], [-6.66, 13.26, 39.4], [-5.88, 6.38, 39.18], [1.38, 4.15, 39.07], [-2.25, 4.45, 38.61], [-6.37, 10.65, 38.49], [-10.98, 11.61, 37.92], [-2.14, 8.2, 37.81], [-5.99, 8.07, 37.42], [-0.21, 4.3, 37.23], [-8.5, 11.3, 36.96], [-3.71, 4.67, 36.7], [-4.49, 11.55, 36.49], [-0.69, 2.07, 36.37], [-8.12, 13.48, 35.92], [-4.0, 7.29, 35.79], [0.61, 6.32, 35.23], [-8.23, 9.74, 35.12], [-4.38, 9.86, 34.72], [0.91, 1.93, 34.53], [-1.9, 6.63, 34.17], [-6.64, 13.23, 34.04], [-5.85, 6.35, 33.82], [1.34, 4.14, 33.57], [-2.47, 4.43, 33.24], [-6.34, 10.66, 33.1], [-10.78, 11.55, 32.63], [-2.27, 8.25, 32.35], [-5.8, 7.95, 31.94], [-0.45, 4.22, 31.92], [-8.31, 11.45, 31.53], [-3.81, 4.84, 31.25], [-4.38, 12.01, 31.54], [-0.31, 1.94, 30.92], [-7.71, 13.66, 30.63], [0.01, 6.32, 30.29], [-7.87, 9.81, 29.77], [1.42, 2.65, 29.32], [-6.34, 13.32, 28.7], [1.92, 5.1, 29.03], [-10.16, 11.94, 27.84]], "largest_force_eV_per_A": 0.06}, "notes_on_the_results": {"warnings": ["The slab of MgAs₄ carries a field, by which its levels are put 0.34 eV lower at the interface than in its middle. The values are less sure for that.", "Alone, the slab of MgAs₄ has states deep in its gap, as a face that isn't fully reconstructed does. Its bare levels, the dipole and the work may therefore be far from a real surface's, and so may the line-up where the crystals hardly bond.", "The joined cell has next to no gap in r²SCAN, so the offsets depend on how the states there are filled.", "The joined cell has rearranged, moving an atom of As in MgAs₄ by 1.3 Å, and another search could end elsewhere."]}, "run_times": ["structure search with the learned potential PET-MAD and D3 (234 atoms): 888 s on 16 vCPUs (Intel Xeon).", "r²SCAN+rVV10 potentials and edges of a bulk crystal in our DFT code, 2 runs (16 to 20 atoms): 6 to 9 s each on 16 vCPUs (AMD EPYC).", "HSE06 band edges of a bulk crystal in our DFT code, 2 runs (16 to 20 atoms): 13 to 27 s each on 16 vCPUs (AMD EPYC, Intel Xeon).", "r²SCAN+rVV10 relaxation of a slab in our DFT code, 6 runs (90 to 234 atoms): 161 to 3,955 s each on 16 vCPUs (AMD EPYC, Intel Xeon).", "r²SCAN+rVV10 single point of a slab in our DFT code, 5 runs (90 to 234 atoms): 76 to 560 s each on 16 vCPUs (AMD EPYC, Intel Xeon)."]}